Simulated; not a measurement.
{"formula": "Ca6Co(CN2)2N3", "space_group": "P2_12_12", "property": "magnetic ground state among collinear orders", "method": {"name": "r²SCAN", "program": "dft", "known_error": "On insulators without a U in our tests, it told rightly whether a magnet has a net moment or is an antiferromagnet in 124 of 135, missed measured ordered moments by 0.4 μB on average, and gave an order to 9 of 22 that really have none. Its competing phases and elements may have used one too. Put on one zero, their energies agreed within 0.13 meV per atom in nine of ten, but about one magnetic run in fifty ended in another state."}, "notes": ["The moments are spins alone, and a site's is that within a sphere whose radius is about 0.4 of its atom's shortest bond.", "A label such as N3 counts that element's sites, in the structure's order."], "caution": "Some of these results are doubtful; see the notes after them.", "values": {"magnetic_order": "antiferromagnetic", "kind_of_order_is_decided_in_this_method": true, "net_moment_μB_per_formula_unit": 0.0, "site_moments_μB": {"Co": [1.59, -1.59], "N3": [0.12, -0.12]}, "list_of_orders": [{"order": "the ground state's order (spins opposed in all of the Co–Co pairs at 3.59 Å and none at 8.41 Å)", "energy_meV_per_magnetic_atom": -8.3}, {"order": "spins opposed in all of the Co–Co pairs at 3.59 Å and all at 8.41 Å", "energy_meV_per_magnetic_atom": -8.3}, {"order": "spins opposed in all of the Co–Co pairs at 3.59 Å and half at 8.41 Å", "energy_meV_per_magnetic_atom": -8.0}, {"order": "spins opposed in half of the Co–Co pairs at 3.59 Å and none at 8.41 Å", "energy_meV_per_magnetic_atom": -4.4}, {"order": "parallel spins", "energy_meV_per_magnetic_atom": 0}]}, "structure": {"cell": {"a": 9.373, "b": 13.94, "c": 3.589}, "sites": [["Ca", "4c", 0.0643, 0.3898, 0.4115], ["Ca", "4c", 0.1018, 0.8379, 0.0421], ["Ca", "4c", 0.2389, 0.5513, 0.9114], ["Co", "2a", 0, 0, 0.5593], ["C", "4c", 0.2112, 0.2175, 0.7186], ["N", "2b", 0, 0.5, 0.9116], ["N", "4c", 0.1136, 0.2571, 0.8879], ["N", "4c", 0.1725, 0.9408, 0.562], ["N", "4c", 0.1817, 0.6822, 0.4247]], "relaxed_in": "r²SCAN", "starting_structure": "a guess, made by putting other elements into another crystal's structure, and relaxing or resizing it with learned potentials"}, "ground_state": {"method": "r²SCAN", "program": "dft", "energy_above_hull_meV_per_atom": 0}, "notes_on_the_results": {"notes": ["By their coarse meshes of k-points, the list's energies can be several meV off.", "Spins are opposed in all of the Co–Co pairs at 3.59 Å. The spins form alternating (001) layers, 3.6 Å apart.", "This is the lowest state found from eight collinear starts. The list's distances and energies, per Co, are from rougher runs with fewer k-points, on the structure relaxed from parallel spins. With the full k-points, and relaxed only where that promised a gain, this state lies 7.9 meV per Co below parallel spins. Relaxing this order promised next to no gain, so its structure is the one to which the parallel start relaxed. The list leaves out further states, from −0.1 up.", "Without a U, the gap in r²SCAN of a compound with moments on an open d shell can be several times too narrow."]}}